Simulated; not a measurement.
{"formula": "La2CoSi3", "space_group": "P6/mmm", "property": "phonon-limited electrical resistivity", "method": {"name": "An attempt at harmonic phonons and their coupling to the electrons by linear response in r²SCAN, without spin–orbit coupling, and then at the Boltzmann equation, whose result our own script scales to the converged plasma energy", "program": "dft", "known_error": "In our tests it gave 0.35 to 1.6 times the measured resistivities of 37 compounds, and typically 0.85 times."}, "caution": "Some of these results are doubtful; see the notes after them.", "values": {"resistivity_300K_microohm_cm": null}, "structure": {"cell": {"a": 8.142, "c": 4.402}, "sites": [["La", "1a", 0, 0, 0], ["La", "3f", 0.5, 0, 0], ["Co", "2d", "1/3", "2/3", 0.5], ["Si", "6m", 0.1712, 0.3424, 0.5]], "relaxed_in": "r²SCAN", "starting_structure": "a guess, made by putting other elements into a structure that a learned potential had relaxed, and scaling its cell"}, "ground_state": {"method": "r²SCAN", "program": "dft", "energy_above_hull_meV_per_atom": 0, "magnetic_order": "antiferromagnetic"}, "notes_on_the_results": {"notes": ["No value is given. The ground state has moments, which a run in PBEsol didn't keep, and this calculation is of the crystal without them.", "The run's numbers follow all the same. They may be far off.", "The DFT code relaxed the crystal again in r²SCAN, where its volume is 0.7% smaller. Linear response gave its harmonic phonons and their coupling to the electrons, on a mesh that stands for a supercell 13 Å wide. The electrons' smearing of 0.4 eV, with which the phonons were calculated, can hide a weak charge-density wave. For the sums over the Fermi surface, the phonons and their coupling were interpolated onto a much denser mesh.", "By the Boltzmann equation, phonons give a perfect crystal 52.4 μΩ cm at 300 K, as the inverse of its mean conductivity. It is 49.5 in the plane of a and b, and 59.6 along c.", "Carriers, in r²SCAN: a plasma energy of 2.39 eV, 0.43 states per eV per atom at the Fermi level, and a root mean square speed of 0.33 × 10⁶ m/s. The plasma energy is a root mean square over directions. It is 2.41 in the plane of a and b, and 2.35 along c. The density of states is averaged over much less than 0.1 eV, and a mean over that range differs from it.", "Scattering: λ = 0.28, and λ_tr = 0.26 with each collision counted by how much it turns the current. Half of λ_tr comes from phonons under 15.3 meV. The lifetime, by Drude's formula, is 16.3 fs.", "In μΩ cm, the resistivity is 1207 λ_tr over the square of the plasma energy in eV, times 0.94 for how fully 300 K excites the phonons, and times 1.00 for the rest: the current favours the states that scatter least, and the bands change within kT of the Fermi level. With only the temperature and the phonons' excitation changed, as in Ziman's formula, it rises by 0.372% per K at 300 K, and falls to 7.82 μΩ cm at 77 K, where that formula errs high. Half of the resistivity at 77 K comes from phonons under 12.4 meV.", "The mean free path, weighted by the current, is 7.59 nm. A square wire 8 nm wide along c, the best of three directions at right angles, would have 83.7 μΩ cm, if its walls scatter every electron diffusely. Wires in other directions may differ: in our two tests on cubic metals, they gave up to 7% more in NiAl, and about twice as much in ReO₃.", "By Drude's formula, the resistivity is scaled from the plasma energy on the Fermi surface's mesh to the converged one. The mean free path isn't scaled, and its change with the mesh isn't given. With an eighth of the points on the mesh for the Fermi surface, the resistivity comes out within 1%, and the wire's differs by under 1%. The full mesh's density of states is within 3% of the converged one. The phonons' own mesh wasn't refined. At q = (0, 0, 0.5) and q = (0.5, 0, 0.5) in the reciprocal axes of the cell that is given, where a distortion would double the primitive cell, the phonons are merely interpolated, so an instability there could be missed.", "The remaining notes are on the crystal's structure and ground state.", "Only some starts reach its moments, and DFT often gives such a metal moments that the real one lacks, so this one's may not be real.", "In its magnetic order, a distortion shifts atoms by up to 0.01 Å, which is averaged out in the structure that is given."]}, "run_times": {"this_property": ["r²SCAN single point, 2 runs (12 atoms): 19 s (45 k-points) and 60 s (396 k-points) on 4 vCPUs (Intel Xeon).", "r²SCAN relaxation (12 atoms, 225 k-points, 5 steps): 18 s on 16 vCPUs (Intel Xeon).", "r²SCAN DFPT electron–phonon coupling with its ground state, Boltzmann resistivity and Eliashberg equations (12 atoms, 324 k-points, 12-point q-mesh, 6,144-point fine k- and q-mesh): 21 min on 60 vCPUs (Intel Xeon).", "Together these used 22 vCPU-hours."]}}